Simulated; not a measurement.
{"material": "P6₃/mmc Re(10-10) on Pnma Ca₂Si(001)", "family": "metals on semiconductors and insulators", "design": {"substrate": "Ca2Si", "film": "Re", "fit": 1}, "method": "One abrupt interface between two stoichiometric slabs in vacuum, at 0 K, with the film strained to the substrate. Indices are on the axes of each space group's standard setting. Each crystal was relaxed beforehand in r²SCAN+rVV10 in VASP. The learned potential PET-MAD ranked its faces and endings, and with D3 chose the arrangement, and but for magnetic metals and some other magnets set the film's thinning and inner displacements and each slab's far face, which DFT holds as they are. r²SCAN+rVV10 in our DFT code (PAW, 480 eV, dipole correction) relaxed up to 6 Å on each side of the interface, and the same atoms of each slab alone, for up to three pairs of endings. The values are those of the pair with the highest work of separation less the cost of its two cuts, which is the potential's less what the bare slabs gain in DFT. Band edges are those of the unstrained bulk crystals in HSE06, plus any spin–orbit shift from r²SCAN in VASP, lined up by the atoms' potentials in each slab's middle, and followed to the interface along any field there.", "check_against_measurements": {"summary": "The barriers were compared with published measurements on 249 pairs, whatever face was measured and with a pair's two barriers related by its measured gap, and were 0.45 eV off for electrons and 0.53 for holes (root mean square), with the largest misses on wide gaps. Their differences between two substrates under one metal beat predicting none, though for electrons only narrowly without the gaps of over 5 eV, but those between two metals on one substrate didn't: they were 0.44 eV off against 0.38, though 70% of those measured at 0.2 eV or more had the right sign. The works were compared with those of 62 pairs, mostly from liquid drops on ceramics or glass and then raised by 28% (the median by which the solid metals' calculated surface energies exceed their liquids' measured surface tensions), and were 0.76 J/m² too high on average, most of all on nitrides, SiC and diamond, and their differences were worse than predicting none (1.04 against 0.54 J/m²). The dipole is unchecked. Where two metals' barriers were calculated to differ by 0.65 eV or more, the measured difference was typically a third of that, so a ranking of metals is the calculation's, and may not hold in real contacts. The 25 electron barriers that were calculated at 0.6 eV or less, with 1.5 eV or more for holes, were 0.5 eV too low on average. About a fifth of the library was added after this comparison: most of its magnets, ordered alloys and semimetals, every crystal of over 24 atoms, and those with Pr, Nd or a noble gas. Eleven electron barriers with those metals, seven of them Cr's, were then 0.77 eV off, or 0.43 without Cr on BN, which was 2.2 eV too low. Three more were stopped unfinished.", "properties": {"electron barrier": {"bar": "missed, with an error in a change of substrate of 0.63 eV, against a bar of 0.40 and 1.31 for predicting no change", "least_change_taken_as_resolved": "0.65 eV"}, "hole barrier": {"bar": "missed, with an error in a change of substrate of 0.80 eV, against a bar of 0.40 and 1.71 for predicting no change", "least_change_taken_as_resolved": "0.8 eV"}}, "failed": {"a barrier's change between two metals on one substrate": "an error of 0.44 eV, against a bar of 0.40 and 0.38 for predicting no change", "work of separation": "an error in a change of 1.04 J/m², against a bar of 0.45 and 0.54 for predicting no change"}}, "known_limit": "Against measurements of liquid metals on crystals with a gap, this method's works of separation did worse than predicting no change. They are those of ideal, clean faces, and can be many times the measured ones, above all on diamond, SiC and nitrides.", "warnings": ["Nothing tests how far the two crystals would react in time, or whether this interface could be grown. Other faces, endings or oxygen contents can give very different values."], "caution": "Some of these results are doubtful; see the notes after them.", "substrate": {"formula": "Ca2Si", "space_group": "Pnma", "lattice_lengths_A": [7.59, 4.809, 8.998], "face": "(001)", "cells_in_the_ending": 1, "outer_planes_before_relaxing": "Ca, CaSi at 0.8 Å, CaSi at 2.4 Å", "on_the_relaxed_bare_face": "each element's outermost atom lies at a depth of 0.0 Å for Ca and 0.6 Å for Si", "hse06_gap_eV": 0.68, "r2scan_rvv10_gap_without_spin_orbit_coupling_eV": 0.5, "spin_orbit_coupling_included": false, "bare_ionisation_energy_eV": 2.78, "bare_electron_affinity_eV": 2.11}, "film": {"formula": "Re", "space_group": "P6_3/mmc", "lattice_lengths_A": [2.751, 2.751, 4.448], "face": "(10-10)", "cells_in_the_ending": 1, "outer_planes_before_relaxing": "Re, Re at 0.8 Å, Re at 2.4 Å", "note": "The lattice lengths are the unstrained crystal's, and the bare levels the strained film's.", "bare_work_function_eV": 4.78}, "fit": "6 cells of Re(10-10) on 2 of Ca₂Si(001), with [1-21-1] along [1-10], in 73.0 Å² and 120 atoms; the film is strained by +4.0% and −4.4% in the plane and +0.6% along its normal", "values": {"electron_barrier_eV": 0.62, "hole_barrier_eV": 0.06, "work_of_separation_J_per_m2": 2.51, "shortest_distance_across_A": 2.42, "interface_dipole_eV": 2.06}, "standard_errors": {"electron_barrier_eV": 0.2, "hole_barrier_eV": 0.2, "interface_dipole_eV": 0.2}, "definitions": {"electron_barrier_eV": "The substrate's conduction edge less the Fermi level.", "hole_barrier_eV": "The Fermi level less the substrate's valence edge.", "work_of_separation_J_per_m2": "The energy to part the interface into two relaxed slabs, with the film still strained.", "shortest_distance_across_A": "The shortest distance between an atom of the substrate and one of the film.", "interface_dipole_eV": "How far joining raises the film's levels against the substrate's, from where a common vacuum level puts them.", "standard_errors": "Rough allowances for tied endings, a field in a slab, charge in r²SCAN's bands or a semimetal's gap on the k-mesh. They aren't statistical, and leave out the method's own error."}, "search": ["the learned potential PET-MAD, with D3's dispersion, relaxed 32 placings, and has a work of separation of 2.80 J/m² for this one", "Ca₂Si ends, before relaxing and in one cell of its face, in Ca, CaSi at 0.8 Å, CaSi at 2.4 Å", "Re ends, before relaxing and in one cell of its face, in Re, Re at 0.8 Å, Re at 2.4 Å"], "other_endings": [], "bonding": "shortest distance across 2.42 Å (Re–Si, the film's atom first); contacts within 1.17 times their covalent radii and 0.7 Å of both atoms' shortest: Re–Si 6.8 per nm² at 2.42–2.67 Å, Re–Ca 20.5 per nm² at 2.96–3.61 Å", "structure": {"cell_A": [[4.809, 7.59, 0.0], [-4.809, 7.59, 0.0], [0.0, 0.0, 46.08]], "symbols": "Ca Si Ca Ca Si Ca Ca Si Ca Ca Si Ca Ca Si Ca Ca Si Ca Ca Si Ca Ca Si Ca Ca Si Ca Ca Si Ca Ca Si Ca Ca Si Ca Ca Si Ca Ca Si Ca Ca Si Ca Ca Si Ca Ca Si Ca Ca Si Ca Ca Si Ca Ca Si Ca Re Re Re Re Re Re Re Re Re Re Re Re Re Re Re Re Re Re Re Re Re Re Re Re Re Re Re Re Re Re Re Re Re Re Re Re Re Re Re Re Re Re Re Re Re Re Re Re Re Re Re Re Re Re Re Re Re Re Re Re", "substrate_atoms": 60, "positions_from_the_learned_potential_A": [[-1.2, 11.13, 6.56], [1.2, 1.94, 7.19], [1.19, 6.58, 7.2], [-1.2, 8.66, 8.67], [-1.21, 13.27, 8.83], [1.2, 3.68, 9.58], [1.21, 7.48, 10.85], [-1.2, 9.51, 11.52], [-1.2, 12.56, 11.78], [1.2, 2.62, 13.13], [1.2, 5.67, 13.39], [-1.2, 7.74, 14.06], [-1.2, 11.53, 15.35], [-3.61, 9.46, 16.02], [1.2, 6.42, 16.28], [-1.2, 8.76, 17.63], [3.61, 5.72, 17.89], [1.2, 3.65, 18.56], [1.2, 7.44, 19.85], [-1.2, 9.51, 20.52], [-1.2, 12.56, 20.78], [1.2, 2.62, 22.13], [1.2, 5.67, 22.39], [-1.24, 7.72, 23.18], [-1.2, 11.37, 24.04], [1.08, 2.09, 24.9], [1.37, 6.16, 25.32], [-0.28, 8.01, 27.27], [3.69, 6.08, 27.49], [1.73, 3.48, 27.34], [-1.2, 3.54, 6.56], [1.2, 9.53, 7.19], [-3.62, 6.58, 7.2], [3.61, 8.66, 8.67], [-1.21, 5.68, 8.83], [1.2, 11.27, 9.58], [-3.6, 7.48, 10.85], [-1.2, 1.92, 11.52], [-1.2, 4.97, 11.78], [1.2, 10.21, 13.13], [1.2, 13.26, 13.39], [3.61, 7.74, 14.06], [-1.2, 3.94, 15.35], [1.2, 9.46, 16.02], [-3.61, 6.42, 16.28], [3.61, 8.76, 17.63], [-1.2, 5.72, 17.89], [1.2, 11.24, 18.56], [-3.61, 7.44, 19.85], [-1.2, 1.92, 20.52], [-1.2, 4.97, 20.78], [1.2, 10.21, 22.13], [1.2, 13.26, 22.39], [3.75, 7.78, 23.21], [-1.34, 4.0, 24.29], [1.13, 9.17, 24.87], [-3.44, 7.24, 26.53], [3.35, 9.28, 27.02], [-1.44, 5.03, 27.25], [0.67, 11.43, 26.81], [2.23, 8.91, 39.52], [2.24, 11.45, 38.86], [3.44, 9.55, 37.29], [-1.38, 4.49, 36.45], [2.23, 8.92, 34.87], [2.23, 11.46, 34.04], [3.44, 9.54, 32.46], [-1.38, 4.49, 31.62], [2.2, 8.95, 30.06], [2.29, 11.46, 29.31], [-0.17, 12.71, 39.52], [4.64, 7.65, 38.86], [1.04, 13.34, 37.29], [-3.78, 8.28, 36.45], [-0.17, 12.71, 34.87], [4.63, 7.65, 34.04], [1.03, 13.36, 32.43], [-3.78, 8.28, 31.67], [-0.17, 12.69, 29.92], [4.64, 7.66, 29.29], [-0.17, 7.65, 39.52], [-0.17, 10.18, 38.86], [1.04, 8.28, 37.29], [1.03, 10.81, 36.45], [-0.17, 7.65, 34.87], [-0.17, 10.18, 34.07], [1.05, 8.3, 32.48], [1.01, 10.85, 31.67], [-0.17, 7.64, 30.19], [-0.2, 10.14, 29.45], [2.23, 3.85, 39.52], [2.24, 6.39, 38.86], [-1.37, 12.08, 37.29], [3.43, 7.02, 36.45], [2.23, 3.86, 34.87], [2.23, 6.4, 34.05], [-1.36, 12.11, 32.48], [3.44, 7.01, 31.59], [2.25, 3.9, 30.19], [2.14, 6.43, 29.29], [-0.17, 2.59, 39.52], [-0.17, 5.12, 38.86], [1.04, 3.22, 37.29], [1.03, 5.75, 36.45], [-0.17, 2.59, 34.87], [-0.18, 5.12, 34.06], [1.02, 3.22, 32.49], [1.03, 5.76, 31.72], [-0.16, 2.59, 30.08], [-0.12, 5.13, 29.29], [-2.58, 6.38, 39.52], [-2.57, 8.92, 38.86], [-1.37, 7.02, 37.29], [-1.38, 9.55, 36.45], [-2.58, 6.39, 34.87], [-2.59, 8.92, 34.07], [-1.39, 7.0, 32.49], [-1.38, 9.56, 31.71], [-2.57, 6.41, 30.02], [-2.58, 8.93, 29.42]], "relaxed_positions_A": [[-1.2, 11.13, 6.56], [1.2, 1.94, 7.19], [1.19, 6.58, 7.2], [-1.2, 8.66, 8.67], [-1.21, 13.27, 8.83], [1.2, 3.68, 9.58], [1.21, 7.48, 10.85], [-1.2, 9.51, 11.52], [-1.2, 12.56, 11.78], [1.2, 2.62, 13.13], [1.2, 5.67, 13.39], [-1.2, 7.74, 14.06], [-1.2, 11.53, 15.35], [-3.61, 9.46, 16.02], [1.2, 6.42, 16.28], [-1.2, 8.76, 17.63], [3.61, 5.72, 17.89], [1.2, 3.65, 18.56], [1.2, 7.44, 19.85], [-1.2, 9.51, 20.52], [-1.2, 12.56, 20.78], [1.2, 2.62, 22.13], [1.2, 5.67, 22.39], [-1.29, 7.7, 23.22], [-1.19, 11.33, 24.01], [1.18, 2.03, 24.95], [1.34, 6.14, 25.3], [-0.12, 8.13, 27.34], [3.64, 6.23, 27.56], [1.75, 3.55, 27.4], [-1.2, 3.54, 6.56], [1.2, 9.53, 7.19], [-3.62, 6.58, 7.2], [3.61, 8.66, 8.67], [-1.21, 5.68, 8.83], [1.2, 11.27, 9.58], [-3.6, 7.48, 10.85], [-1.2, 1.92, 11.52], [-1.2, 4.97, 11.78], [1.2, 10.21, 13.13], [1.2, 13.26, 13.39], [3.61, 7.74, 14.06], [-1.2, 3.94, 15.35], [1.2, 9.46, 16.02], [-3.61, 6.42, 16.28], [3.61, 8.76, 17.63], [-1.2, 5.72, 17.89], [1.2, 11.24, 18.56], [-3.61, 7.44, 19.85], [-1.2, 1.92, 20.52], [-1.2, 4.97, 20.78], [1.2, 10.21, 22.13], [1.2, 13.26, 22.39], [3.77, 7.75, 23.22], [-1.33, 3.96, 24.25], [1.18, 9.2, 24.89], [-3.3, 7.27, 26.83], [3.43, 9.32, 26.98], [-1.24, 4.93, 27.17], [0.7, 11.53, 26.8], [2.18, 9.05, 39.62], [2.18, 11.58, 38.96], [3.39, 9.68, 37.39], [-1.43, 4.63, 36.55], [2.18, 9.06, 34.97], [2.2, 11.58, 34.13], [3.39, 9.67, 32.54], [-1.38, 4.62, 31.69], [2.12, 9.11, 30.15], [2.31, 11.6, 29.34], [-0.22, 12.84, 39.62], [4.59, 7.79, 38.96], [0.98, 13.48, 37.39], [-3.83, 8.42, 36.55], [-0.22, 12.85, 34.97], [4.58, 7.79, 34.15], [0.96, 13.45, 32.52], [-3.84, 8.4, 31.82], [-0.2, 12.8, 29.82], [4.59, 7.83, 29.42], [-0.22, 7.79, 39.62], [-0.22, 10.32, 38.96], [0.98, 8.42, 37.39], [0.98, 10.95, 36.55], [-0.22, 7.79, 34.97], [-0.21, 10.32, 34.16], [0.98, 8.45, 32.57], [1.03, 10.97, 31.74], [-0.28, 7.76, 30.29], [-0.26, 10.32, 29.54], [2.18, 3.99, 39.62], [2.18, 6.52, 38.96], [-1.42, 12.21, 37.39], [3.38, 7.16, 36.55], [2.18, 4.0, 34.97], [2.18, 6.54, 34.15], [-1.39, 12.27, 32.56], [3.35, 7.16, 31.65], [2.19, 4.06, 30.28], [2.09, 6.58, 29.38], [-0.22, 2.73, 39.62], [-0.22, 5.26, 38.96], [0.98, 3.36, 37.39], [0.98, 5.89, 36.55], [-0.22, 2.73, 34.97], [-0.23, 5.26, 34.16], [0.99, 3.36, 32.59], [0.97, 5.89, 31.85], [-0.17, 2.69, 30.2], [-0.19, 5.31, 29.36], [-2.63, 6.52, 39.62], [-2.62, 9.05, 38.96], [-1.42, 7.15, 37.39], [-1.43, 9.69, 36.55], [-2.63, 6.53, 34.97], [-2.63, 9.05, 34.17], [-1.44, 7.13, 32.6], [-1.43, 9.71, 31.83], [-2.7, 6.51, 30.21], [-2.58, 9.01, 29.52]], "largest_force_eV_per_A": 0.064}, "notes_on_the_results": {"warnings": ["The Fermi level has reached r²SCAN's own valence band, whose carriers hold it back, so the barriers are less sure. The edges are read just behind the relaxed atoms.", "The joined cell has rearranged, moving an atom of Ca in Ca₂Si by 1.8 Å, and another search could end elsewhere."]}, "run_times": ["structure search with the learned potential PET-MAD and D3 (120 atoms): 162 s on 16 vCPUs (AMD EPYC).", "r²SCAN+rVV10 potentials and edges of a bulk crystal in our DFT code (12 atoms): 7 s on 16 vCPUs (AMD EPYC).", "HSE06 band edges of a bulk crystal in our DFT code (12 atoms): 19 s on 16 vCPUs (Intel Xeon).", "r²SCAN+rVV10 relaxation of a slab in our DFT code, 3 runs (60 to 120 atoms): 52 to 719 s each on 16 vCPUs (AMD EPYC).", "r²SCAN+rVV10 single point of a slab in our DFT code, 3 runs (60 to 120 atoms): 62 to 331 s each on 16 vCPUs (AMD EPYC, Intel Xeon)."]}